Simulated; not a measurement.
{"subject": "a clean grain boundary", "material": "ZrN (rock salt)", "boundary": "Σ9 (221)[1-10] symmetric tilt boundary", "method": "Plane-wave PAW DFT in our DFT code, at 0 K, without vibrations or spin–orbit coupling. The cell is a periodic bicrystal of 68 atoms, with two equivalent boundaries about 14 Å apart. r²SCAN relaxed its atoms (to 0.01 eV/Å, from a shaken start in place of the program's test for saddles) and its third vector, with the other two held at r²SCAN's bulk lattice. The boundary's energy is the bicrystal's excess over the perfect crystal, on the same k-points in the plane. The work of separation is the energy to part one boundary into two faces in the same repeat, so it has no plastic work and no larger reconstruction. The faces are as the cut leaves them, and may keep part of the boundary. r²SCAN relaxed the faces on a coarser mesh, and their energy is on the bicrystal's. The values in PBEsol and RPBE are single points on r²SCAN's structures, scaled evenly to each method's own bulk volume. The bicrystal's mesh has 112 k-points, a Gaussian smearing of 0.15 eV is extrapolated to none, and the smooth cutoff's middle is 510 eV in r²SCAN, 480 eV in PBEsol and 480 eV in RPBE. The search for lower electronic states was on for these energies.", "search": "Potentials only proposed the structures. 4,340 trials, many with annealing, varied the grains' slide and the boundary's number of atoms, in repeats of up to 2 coincidence cells, at the crystal's own composition. Most ran on the learned potential NEP89, and the learned potential PET-MAD ranked the best. The first two searches, which were independent, did not end on the same energy. r²SCAN relaxed 6 candidates, and this is the lowest that ended soundly, or the simplest within 0.003 J/m² plus 0.7% of it. The cut is the weakest that the potential found among 37 flat and wavy ones.", "lab_check": "Our energies of conducting compounds' boundaries have no lab check, as we found no usable measurement.", "our_tests": "These are of samples from all our crystals. Of 62 boundaries searched again, about three times as long and from other seeds, 4 fell by 3 to 5% in energy and no other by over 1%. In 30, grains 1.7 times as thick changed the energy by 1.3% on average (at most 6.5%), and the excess volume by 0.03 Å (10% of its mean). Relaxing 13 again, with no symmetry and the program's own tolerances and test for saddles, left 12 within 0.5%, while one grain of the other transformed. On six, VASP's r²SCAN was within 3% of our DFT code's in the work of separation, and in the energy within 4%, or 0.003 J/m² for a twin of 0.02.", "doubts": ["Its work of separation is an upper bound, as a larger repeat or a further search may find a weaker cut."], "geometry": {"relation": "The upper grain is the lower one turned by 180° about the boundary's normal.", "disorientation_deg": 38.9, "lower_grain's_directions": {"x": "[1-10]", "y": "[11-4]"}, "r²SCAN_lattice_constants_A": [4.586, 4.586, 4.586], "in_series": ["symmetric tilt about [1-10], at 141.1° (the tilt angle, which is 0° on (001))", "the misorientation of the (114) twin, on other planes through [1-10], at 90.0° (the plane's inclination to (114))"]}, "boundary_energy_J_m2": {"r²SCAN": 2.142, "PBEsol": 2.426, "RPBE": 1.965}, "work_of_separation_J_m2": {"r²SCAN": 3.04, "PBEsol": 3.34, "RPBE": 2.44}, "agreement": "The methods agree on the sign of the boundary's energy, and span 22% of r²SCAN's value. The methods agree on the sign of the work of separation, and span 30% of r²SCAN's value.", "r²SCAN_plain_faces": {"about": "r²SCAN relaxed the perfect crystal's slab, 14 Å thick or more and in its smallest repeat, at the flat cut on this plane that the potential found weakest. Where the grains' planes differ, it's the mean of their two slabs. The work to those faces is the work of that cleaving less the boundary's energy.", "work_of_cleaving_the_perfect_crystal_J_m2": 5.17, "work_of_separation_to_those_faces_J_m2": 3.02}, "r²SCAN_form": {"about": "A bond joins unlike atoms within 2.87 Å, so any between like atoms go uncounted. An atom is disturbed if its nearest shells, of twelve or more atoms, lie, as a root mean square, over a tenth of the shortest bond from their places in either grain. A hole's radius is the distance from its middle to the nearest nucleus. Counts are for one boundary.", "excess_volume_A3_per_A2": 0.57, "repeat_in_coincidence_cells": 1, "repeat's_area_A2": 31.5, "the_boundary's_plane_is": "no mirror or glide plane", "disturbed_atoms_per_nm2": 50.7, "net_bonds_missing_per_nm2": 15.9, "bonds_cut_in_separation_per_nm2": 15.9, "shortest_distances_A": {"bicrystal": {"N–N": 2.85, "N–Zr": 2.12, "Zr–Zr": 2.95}, "bulk": {"N–N": 3.24, "N–Zr": 2.29, "Zr–Zr": 3.24}}, "roomiest_hole's_radius_A": {"bicrystal": 2.23, "bulk": 1.99}}, "r²SCAN_sites": {"about": "The 12 most disturbed of the boundary's unlike sites, and then the bulk's.", "columns": ["element", "height_over_the_boundary_A", "in_each_repeat", "bonds", "shortest_bond_A", "mean_bond_A", "voronoi_volume_A3", "bader_charge_e"], "rows": [["Zr", -0.45, 1, 5, 2.27, 2.3, 14.0, 1.56], ["N", -0.51, 1, 5, 2.24, 2.26, 13.4, -1.84], ["Zr", -0.84, 1, 5, 2.24, 2.41, 15.5, 1.66], ["N", -1.36, 1, 4, 2.15, 2.21, 15.4, -1.75], ["N", 0.88, 1, 6, 2.25, 2.33, 12.7, -1.93], ["Zr", 0.94, 1, 5, 2.12, 2.25, 13.4, 2.01], ["Zr", 1.89, 1, 4, 2.23, 2.28, 16.2, 1.31], ["N", -1.95, 1, 6, 2.25, 2.3, 12.0, -1.92], ["Zr", -2.0, 1, 6, 2.18, 2.25, 11.4, 2.1], ["N", 1.82, 1, 4, 2.12, 2.19, 14.3, -1.78], ["N", 2.42, 1, 6, 2.23, 2.29, 12.0, -2.02], ["Zr", 2.32, 1, 6, 2.19, 2.29, 12.1, 2.13], ["Zr", "bulk", null, 6, 2.29, 2.29, 12.1, 1.98], ["N", "bulk", null, 6, 2.29, 2.29, 12.1, -1.98]]}, "r²SCAN_other_forms": [{"repeat_in_coincidence_cells": 2, "boundary_energy_J_m2": 2.239, "excess_volume_A3_per_A2": 0.52}, {"repeat_in_coincidence_cells": 2, "boundary_energy_J_m2": 2.266, "excess_volume_A3_per_A2": 0.67}], "r²SCAN_structure": {"about": "The relaxed bicrystal, in Cartesian Å. One boundary lies at z = 13.56, and the other at about 0.", "cell": [[3.243, 0.0, 0.0], [0.0, 9.728, 0.0], [0.0, 0.0, 27.13]], "atoms": ["N 0.00 5.56 0.88", "Zr 1.62 0.50 0.94", "N 1.62 8.30 1.82", "Zr 0.00 3.36 1.89", "Zr 1.62 6.17 2.32", "N 0.00 1.20 2.42", "Zr 0.00 8.84 3.25", "N 1.62 4.02 3.29", "N 0.00 6.66 3.96", "Zr 1.62 1.77 3.97", "Zr 0.00 4.50 4.77", "N 1.62 9.35 4.79", "Zr 1.62 7.20 5.53", "N 0.00 2.34 5.55", "N 1.62 5.04 6.28", "Zr 0.00 0.20 6.30", "N 0.00 7.75 7.04", "Zr 1.62 2.90 7.11", "Zr 0.00 5.58 7.80", "N 1.62 0.74 7.84", "Zr 1.62 8.30 8.56", "N 0.00 3.44 8.64", "N 1.62 6.12 9.32", "Zr 0.00 1.29 9.37", "N 0.00 8.82 10.08", "Zr 1.62 3.94 10.17", "Zr 0.00 6.69 10.92", "N 1.62 1.82 10.98", "Zr 1.62 9.33 11.56", "N 0.00 4.53 11.61", "N 1.62 7.25 12.21", "Zr 0.00 2.34 12.72", "N 0.00 0.13 13.06", "Zr 1.62 5.08 13.11", "N 0.00 4.17 14.44", "Zr 1.62 9.23 14.51", "N 1.62 1.43 15.38", "Zr 0.00 6.37 15.46", "Zr 1.62 3.56 15.88", "N 0.00 8.53 15.99", "Zr 0.00 0.89 16.82", "N 1.62 5.71 16.86", "N 0.00 3.07 17.52", "Zr 1.62 7.95 17.54", "Zr 0.00 5.23 18.33", "N 1.62 0.37 18.36", "Zr 1.62 2.52 19.09", "N 0.00 7.39 19.12", "N 1.62 4.68 19.85", "Zr 0.00 9.53 19.87", "N 0.00 1.98 20.60", "Zr 1.62 6.83 20.67", "Zr 0.00 4.15 21.37", "N 1.62 8.99 21.41", "Zr 1.62 1.43 22.12", "N 0.00 6.29 22.20", "N 1.62 3.61 22.89", "Zr 0.00 8.44 22.93", "N 0.00 0.91 23.64", "Zr 1.62 5.79 23.74", "Zr 0.00 3.04 24.48", "N 1.62 7.91 24.55", "Zr 1.62 0.39 25.13", "N 0.00 5.19 25.18", "N 1.62 2.48 25.77", "Zr 0.00 7.39 26.29", "N 0.00 9.60 26.62", "Zr 1.62 4.64 26.68"]}, "notes_on_the_results": {"doubts": ["In r²SCAN and RPBE the cleaved cell is spin-polarised."]}, "run_times": ["search for the boundary's low forms, on the learned potential NEP89 (in LAMMPS) and the learned potential PET-MAD, 4 runs: 764 to 1,077 s each on 16 vCPUs (AMD EPYC, Intel Xeon).", "r²SCAN relaxation of the bulk, in our DFT code (2 atoms): 17 s on 16 vCPUs (AMD EPYC).", "r²SCAN relaxation of one form of the boundary, with single points of it and of the perfect crystal, in our DFT code, 6 runs (64 to 128 atoms): 156 to 1,534 s each on 16 vCPUs (AMD EPYC, AMD EPYC 9755, Intel Xeon 6975P-C, Intel Xeon Platinum 8488C).", "r²SCAN single points of the bicrystal and the perfect crystal, in our DFT code (68 atoms): 1,088 s on 16 vCPUs (Intel Xeon).", "search for the weakest cut, on the learned potential PET-MAD (68 atoms): 127 s on 16 vCPUs (AMD EPYC).", "r²SCAN relaxation and single point of the cleaved cell, in our DFT code (68 atoms): 3,612 s on 16 vCPUs (Intel Xeon).", "PBEsol relaxation of the bulk, in our DFT code (2 atoms): 16 s on 16 vCPUs (AMD EPYC).", "PBEsol single points of the bicrystal and the perfect crystal, in our DFT code (68 atoms): 20 s on one H100.", "PBEsol single point of the cleaved cell, in our DFT code (68 atoms): 34 s on one H100.", "RPBE relaxation of the bulk, in our DFT code (2 atoms): 15 s on 16 vCPUs (AMD EPYC).", "RPBE single points of the bicrystal and the perfect crystal, in our DFT code (68 atoms): 30 s on one H100.", "RPBE single point of the cleaved cell, in our DFT code (68 atoms): 33 s on one H100.", "r²SCAN single points of the bicrystal and the perfect crystal, in our DFT code, 2 runs (128 atoms): 54 to 90 s each on one H100.", "search for the perfect crystal's weakest flat cut, on the learned potential PET-MAD (38 atoms): 22 s on 8 vCPUs (Intel Xeon).", "r²SCAN relaxation and single point of the cleaved cell, in our DFT code (38 atoms): 51 s on one H100."]}